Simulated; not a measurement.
{"material": "F-43m SiGe(110) on P6₃/m Si₃N₄(10-10)", "family": "junctions of semiconductors and insulators", "design": {"substrate": "Si3N4", "film": "SiGe", "fit": 1}, "method": "One abrupt interface between two stoichiometric slabs in vacuum, at 0 K, with the film strained to the substrate. Indices are on the axes of each space group's standard setting. Each crystal was relaxed beforehand in r²SCAN+rVV10 in VASP. The learned potential PET-MAD ranked its faces and endings, and with D3 chose the arrangement, and but for magnetic metals and some other magnets set the film's thinning and inner displacements and each slab's far face, which DFT holds as they are. r²SCAN+rVV10 in our DFT code (PAW, 480 eV, dipole correction) relaxed up to 6 Å on each side of the interface, and the same atoms of each slab alone, for up to three pairs of endings. The values are those of the pair with the highest work of separation less the cost of its two cuts, which is the potential's less what the bare slabs gain in DFT. Band edges are those of the unstrained bulk crystals in HSE06, plus any spin–orbit shift from r²SCAN in VASP, lined up by the atoms' potentials in each slab's middle, and followed to the interface along any field there.", "check_against_measurements": {"summary": "The valence offsets were compared with published measurements on 103 pairs, whatever face was measured, and the conduction offsets on 40, many of them derived from measured gaps. They were 0.91 and 0.93 eV off (root mean square). Half of the valence offsets were within 0.38 eV, but 19 missed by over 1 eV, and the worst by 3.9 eV. Sorted afterwards, those with a face that is said to be made neutral by a partly filled plane, or with a warning of a field, did no better than predicting no change, and those with a gap of over 6 eV were about 1.2 eV off. The work and the dipole are unchecked. About a fifth of the library was added after this comparison: most of its magnets, ordered alloys and semimetals, every crystal of over 24 atoms, and those with Pr, Nd or a noble gas.", "properties": {"valence offset": {"bar": "missed, with a mean error in a change of 0.92 eV, against a bar of 0.35 and 1.76 for predicting no change", "least_change_taken_as_resolved": "0.95 eV"}, "conduction offset": {"bar": "missed, with a mean error in a change of 0.70 eV, against a bar of 0.35 and 1.42 for predicting no change", "least_change_taken_as_resolved": "0.95 eV"}}}, "known_limit": "Our DFT code often warns that a k-mesh, which is shifted off Γ, lacks the crystal's symmetry. For 107 bulk crystals with that warning, the HSE06 gaps were within 0.1 eV of VASP's. Its effect on the slabs is untested.", "warnings": ["Nothing tests how far the two crystals would react in time, or whether this interface could be grown. Other faces, endings or oxygen contents can give very different values."], "caution": "Some of these results are doubtful; see the notes after them.", "substrate": {"formula": "Si3N4", "space_group": "P6_3/m", "lattice_lengths_A": [7.597, 7.597, 2.903], "face": "(10-10)", "cells_in_the_ending": 1, "outer_planes_before_relaxing": "Si, N₃ at 0.6 Å, Si at 1.1 Å, Si at 1.5 Å", "on_the_relaxed_bare_face": "each element's outermost atom lies at a depth of 0.0 Å for N and 0.4 Å for Si", "hse06_gap_eV": 5.79, "r2scan_rvv10_gap_without_spin_orbit_coupling_eV": 4.97, "spin_orbit_coupling_included": false, "bare_ionisation_energy_eV": 7.92, "bare_electron_affinity_eV": 2.13}, "film": {"formula": "SiGe", "space_group": "F-43m", "lattice_lengths_A": [5.53, 5.53, 5.53], "face": "(110)", "cells_in_the_ending": 1, "outer_planes_before_relaxing": "SiGe, SiGe at 2.0 Å", "on_the_relaxed_bare_face": "each element's outermost atom lies at a depth of 0.0 Å for Ge and 0.7 Å for Si", "note": "The lattice lengths are the unstrained crystal's, and the bare levels the strained film's.", "hse06_gap_eV": 1.01, "r2scan_rvv10_gap_without_spin_orbit_coupling_eV": 0.72, "spin_orbit_coupling_included": true, "bare_ionisation_energy_eV": 5.15, "bare_electron_affinity_eV": 4.15}, "fit": "2 cells of SiGe(110) on 2 of Si₃N₄(10-10), with [001] along [0001], in 44.1 Å² and 136 atoms; the film is strained by +5.0% and −2.9% in the plane and −1.1% along its normal", "values": {"valence_offset_eV": 2.07, "conduction_offset_eV": -2.71, "work_of_separation_J_per_m2": 2.37, "shortest_distance_across_A": 1.74, "interface_dipole_eV": -0.7, "alignment": "straddling (type I), with the lower conduction edge in SiGe and the higher valence edge in SiGe"}, "standard_errors": {}, "definitions": {"valence_offset_eV": "The film's valence edge less the substrate's.", "conduction_offset_eV": "The film's conduction edge less the substrate's.", "work_of_separation_J_per_m2": "The energy to part the interface into two relaxed slabs, with the film still strained.", "shortest_distance_across_A": "The shortest distance between an atom of the substrate and one of the film.", "interface_dipole_eV": "How far joining raises the film's levels against the substrate's, from where a common vacuum level puts them."}, "search": ["the learned potential PET-MAD, with D3's dispersion, relaxed 32 placings, and has a work of separation of 2.26 J/m² for this one", "Si₃N₄ ends, before relaxing and in one cell of its face, in Si, N₃ at 0.6 Å, Si at 1.1 Å, Si at 1.5 Å", "SiGe ends, before relaxing and in one cell of its face, in SiGe, SiGe at 2.0 Å", "the far face of SiGe, away from the interface, is capped with hydrogen, which the count of atoms includes"], "other_endings": [], "bonding": "shortest distance across 1.74 Å (Si–N, the film's atom first); contacts within 1.17 times their covalent radii and 0.7 Å of both atoms' shortest: Si–N 4.5 per nm² at 1.74–1.86 Å, Si–Si 2.3 per nm² at 2.35 Å, Ge–Si 2.3 per nm² at 2.60 Å", "structure": {"cell_A": [[5.805, 0.0, 0.0], [0.0, 7.597, 0.0], [0.0, 0.0, 56.0]], "symbols": "Si N N N Si Si N N Si Si N N N Si Si N N N Si Si N N Si Si N N N Si Si N N N Si Si N N Si Si N N N Si Si N N N Si Si N N Si Si N N N Si Si N N N Si Si N N Si Si N N N Si Si N N N Si Si N N Si Si N N N Si Ge Si Ge Si Ge Si Ge Si Ge Si Ge Si Ge Si Ge Si Ge Si Ge Si Ge Si Ge Si H H Ge Si Ge Si Ge Si Ge Si Ge Si Ge Si Ge Si Ge Si Ge Si Ge Si Ge Si Ge Si H H", "substrate_atoms": 84, "positions_from_the_learned_potential_A": [[0.72, 7.37, 6.89], [2.18, 3.79, 6.71], [2.18, 6.57, 6.83], [0.73, 1.39, 7.01], [2.18, 2.33, 7.42], [2.18, 5.01, 7.79], [0.73, 5.27, 8.74], [2.18, 2.35, 9.17], [0.73, 2.41, 10.12], [0.72, 5.4, 10.48], [2.18, 6.23, 10.92], [0.73, 1.01, 11.14], [0.73, 3.8, 11.14], [2.18, 0.22, 11.63], [0.73, 3.58, 12.86], [2.18, 7.6, 13.34], [2.18, 2.78, 13.36], [0.73, 5.17, 13.56], [2.18, 6.0, 14.01], [2.18, 1.38, 14.39], [0.73, 1.41, 15.33], [2.18, 6.19, 15.74], [0.73, 6.22, 16.68], [0.73, 1.59, 17.06], [2.18, 2.43, 17.51], [0.73, 4.82, 17.71], [0.73, 0.0, 17.73], [2.18, 4.01, 18.21], [0.73, 7.38, 19.44], [2.17, 3.82, 19.92], [2.17, 6.58, 19.98], [0.72, 1.38, 20.1], [2.17, 2.21, 20.54], [2.17, 5.18, 21.0], [0.7, 5.16, 21.98], [2.14, 2.39, 22.25], [0.73, 2.37, 23.25], [0.73, 5.19, 23.74], [2.19, 6.02, 24.09], [0.64, 0.85, 24.08], [0.95, 3.61, 24.46], [2.07, 0.06, 24.58], [3.63, 7.37, 6.89], [5.08, 3.79, 6.71], [5.08, 6.57, 6.83], [3.63, 1.39, 7.01], [5.08, 2.33, 7.42], [5.08, 5.01, 7.79], [3.63, 5.27, 8.74], [5.08, 2.35, 9.17], [3.63, 2.41, 10.12], [3.63, 5.4, 10.48], [5.08, 6.23, 10.92], [3.63, 1.01, 11.14], [3.63, 3.8, 11.14], [5.08, 0.22, 11.63], [3.63, 3.58, 12.86], [5.08, 7.6, 13.34], [5.08, 2.78, 13.36], [3.63, 5.17, 13.56], [5.08, 6.0, 14.01], [5.08, 1.38, 14.39], [3.63, 1.41, 15.33], [5.08, 6.19, 15.74], [3.63, 6.22, 16.68], [3.63, 1.59, 17.06], [5.08, 2.43, 17.51], [3.63, 4.82, 17.71], [3.63, 0.0, 17.73], [5.08, 4.01, 18.21], [3.63, 7.38, 19.44], [5.08, 3.81, 19.91], [5.08, 6.58, 19.96], [3.63, 1.38, 20.13], [5.09, 2.22, 20.56], [5.09, 5.17, 20.97], [3.65, 5.22, 21.91], [5.1, 2.43, 22.28], [3.62, 2.32, 23.13], [3.66, 5.26, 23.64], [5.08, 6.06, 24.28], [3.52, 0.78, 23.91], [3.67, 3.65, 24.23], [4.97, 0.18, 24.68], [0.56, 0.07, 47.99], [4.96, 1.97, 48.01], [3.49, 5.77, 46.12], [2.04, 0.07, 46.12], [0.59, 0.07, 44.19], [4.93, 5.77, 44.19], [3.49, 5.76, 42.26], [2.03, 0.07, 42.26], [0.59, 0.07, 40.32], [4.93, 5.76, 40.32], [3.49, 5.76, 38.39], [2.03, 0.07, 38.39], [0.59, 0.07, 36.45], [4.93, 5.76, 36.45], [3.49, 5.76, 34.52], [2.03, 0.07, 34.52], [0.59, 0.07, 32.58], [4.93, 5.76, 32.58], [3.48, 5.76, 30.69], [2.0, 0.06, 30.6], [0.46, 0.02, 28.68], [4.78, 5.6, 28.68], [2.71, 5.07, 27.28], [2.09, 7.37, 26.93], [1.39, 0.08, 49.29], [4.15, 1.97, 49.27], [0.56, 3.87, 47.99], [4.96, 5.77, 48.01], [3.49, 1.97, 46.12], [2.04, 3.87, 46.12], [0.59, 3.87, 44.19], [4.93, 1.97, 44.19], [3.49, 1.97, 42.26], [2.03, 3.86, 42.26], [0.59, 3.86, 40.32], [4.93, 1.97, 40.32], [3.49, 1.97, 38.39], [2.03, 3.86, 38.39], [0.59, 3.86, 36.45], [4.93, 1.97, 36.45], [3.49, 1.97, 34.52], [2.03, 3.86, 34.52], [0.59, 3.86, 32.58], [4.93, 1.97, 32.58], [3.53, 1.98, 30.59], [2.04, 3.86, 30.69], [0.75, 3.99, 28.68], [5.05, 2.05, 28.64], [3.85, 1.41, 26.66], [2.5, 3.42, 25.5], [1.39, 3.87, 49.29], [4.15, 5.77, 49.27]], "relaxed_positions_A": [[0.72, 7.37, 6.89], [2.18, 3.79, 6.71], [2.18, 6.57, 6.83], [0.73, 1.39, 7.01], [2.18, 2.33, 7.42], [2.18, 5.01, 7.79], [0.73, 5.27, 8.74], [2.18, 2.35, 9.17], [0.73, 2.41, 10.12], [0.72, 5.4, 10.48], [2.18, 6.23, 10.92], [0.73, 1.01, 11.14], [0.73, 3.8, 11.14], [2.18, 0.22, 11.63], [0.73, 3.58, 12.86], [2.18, 7.6, 13.34], [2.18, 2.78, 13.36], [0.73, 5.17, 13.56], [2.18, 6.0, 14.01], [2.18, 1.38, 14.39], [0.73, 1.41, 15.33], [2.18, 6.19, 15.74], [0.73, 6.22, 16.68], [0.73, 1.59, 17.06], [2.18, 2.43, 17.51], [0.73, 4.82, 17.71], [0.73, 0.0, 17.73], [2.18, 4.01, 18.21], [0.73, 7.38, 19.44], [2.18, 3.82, 19.92], [2.17, 6.58, 19.97], [0.72, 1.38, 20.1], [2.17, 2.21, 20.55], [2.17, 5.18, 21.0], [0.71, 5.16, 21.98], [2.14, 2.38, 22.26], [0.73, 2.36, 23.26], [0.73, 5.21, 23.75], [2.19, 6.04, 24.1], [0.64, 0.86, 24.11], [0.96, 3.62, 24.46], [2.08, 0.07, 24.62], [3.63, 7.37, 6.89], [5.08, 3.79, 6.71], [5.08, 6.57, 6.83], [3.63, 1.39, 7.01], [5.08, 2.33, 7.42], [5.08, 5.01, 7.79], [3.63, 5.27, 8.74], [5.08, 2.35, 9.17], [3.63, 2.41, 10.12], [3.63, 5.4, 10.48], [5.08, 6.23, 10.92], [3.63, 1.01, 11.14], [3.63, 3.8, 11.14], [5.08, 0.22, 11.63], [3.63, 3.58, 12.86], [5.08, 7.6, 13.34], [5.08, 2.78, 13.36], [3.63, 5.17, 13.56], [5.08, 6.0, 14.01], [5.08, 1.38, 14.39], [3.63, 1.41, 15.33], [5.08, 6.19, 15.74], [3.63, 6.22, 16.68], [3.63, 1.59, 17.06], [5.08, 2.43, 17.51], [3.63, 4.82, 17.71], [3.63, 0.0, 17.73], [5.08, 4.01, 18.21], [3.63, 7.38, 19.44], [5.08, 3.81, 19.92], [5.08, 6.58, 19.96], [3.63, 1.38, 20.12], [5.09, 2.22, 20.56], [5.09, 5.18, 20.98], [3.65, 5.21, 21.92], [5.1, 2.42, 22.28], [3.62, 2.32, 23.14], [3.66, 5.27, 23.65], [5.08, 6.07, 24.28], [3.53, 0.79, 23.94], [3.66, 3.65, 24.24], [4.96, 0.19, 24.73], [0.55, 0.07, 48.01], [4.95, 1.97, 48.02], [3.48, 5.76, 46.14], [2.03, 0.06, 46.14], [0.58, 0.06, 44.2], [4.92, 5.76, 44.21], [3.48, 5.76, 42.27], [2.02, 0.06, 42.27], [0.58, 0.06, 40.34], [4.93, 5.76, 40.34], [3.48, 5.76, 38.4], [2.02, 0.06, 38.4], [0.58, 0.06, 36.47], [4.93, 5.76, 36.47], [3.48, 5.76, 34.53], [2.02, 0.06, 34.53], [0.58, 0.06, 32.6], [4.93, 5.76, 32.6], [3.47, 5.76, 30.7], [1.98, 0.04, 30.6], [0.43, -0.01, 28.67], [4.77, 5.58, 28.69], [2.73, 5.05, 27.28], [2.11, 7.37, 26.96], [1.38, 0.07, 49.3], [4.14, 1.97, 49.28], [0.55, 3.87, 48.01], [4.95, 5.77, 48.02], [3.48, 1.96, 46.14], [2.03, 3.86, 46.14], [0.58, 3.86, 44.2], [4.92, 1.96, 44.21], [3.48, 1.96, 42.27], [2.02, 3.86, 42.27], [0.58, 3.86, 40.34], [4.93, 1.96, 40.34], [3.48, 1.96, 38.4], [2.02, 3.86, 38.4], [0.58, 3.86, 36.47], [4.93, 1.96, 36.47], [3.48, 1.96, 34.53], [2.02, 3.86, 34.53], [0.58, 3.86, 32.6], [4.93, 1.96, 32.6], [3.52, 1.97, 30.59], [2.03, 3.86, 30.71], [0.77, 4.0, 28.69], [5.07, 2.07, 28.67], [3.83, 1.43, 26.71], [2.48, 3.45, 25.51], [1.38, 3.87, 49.3], [4.14, 5.77, 49.28]], "largest_force_eV_per_A": 0.04}, "notes_on_the_results": {"warnings": ["Alone, the slab of Si₃N₄ has states deep in its gap, as a face that isn't fully reconstructed does. Its bare levels, the dipole and the work may therefore be far from a real surface's, and so may the line-up where the crystals hardly bond.", "Alone, the slab of SiGe has states deep in its gap, as a face that isn't fully reconstructed does. Its bare levels, the dipole and the work may therefore be far from a real surface's, and so may the line-up where the crystals hardly bond.", "The joined cell has rearranged, moving an atom of Si in SiGe by 1.4 Å, and another search could end elsewhere."]}, "run_times": ["structure search with the learned potential PET-MAD and D3 (136 atoms): 595 s on 16 vCPUs (AMD EPYC).", "r²SCAN+rVV10 potentials and edges of a bulk crystal in our DFT code, 2 runs (2 to 14 atoms): 3 to 7 s each on 16 vCPUs (AMD EPYC).", "HSE06 band edges of a bulk crystal in our DFT code, 2 runs (2 to 14 atoms): 4 to 12 s each on 16 vCPUs (AMD EPYC).", "r²SCAN+rVV10 relaxation of a slab in our DFT code, 3 runs (52 to 136 atoms): 47 to 290 s each on 16 vCPUs (Intel Xeon).", "r²SCAN+rVV10 single point of a slab in our DFT code, 3 runs (52 to 136 atoms): 37 to 136 s each on 16 vCPUs (Intel Xeon)."]}